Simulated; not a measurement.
{"formula": "Gd2YTaO7", "space_group": "Cmcm", "property": "band gap", "method": {"name": "HSE06, without phonons or spin–orbit coupling, but for the values that name the coupling", "program": "dft", "known_error": "In our tests on 35 oxides of early transition metals to which it gave over 4 eV, HSE06's gap was always wider than the measured one, mostly an edge of absorption, by 1.0 eV on average."}, "notes": ["That is with the moments along c, and is only an estimate, since a magnet's band edges may be other states in the two methods.", "Coordinates of k are in the reciprocal axes of the conventional cell.", "The remaining notes are on the crystal's structure and ground state.", "r²SCAN can choose the wrong magnetic order, or give one to a crystal that really has none."], "values": {"band_gap_eV": 5.05, "gap_type": "indirect", "valence_top_at": "zone-boundary point k = (0, 1, 0)", "conduction_bottom_at": "Γ", "least_direct_gap_eV": 5.21, "least_direct_gap_at": "zone-boundary point k = (0, 1, 0)", "band_gap_with_spin_orbit_eV": 4.93}, "structure": {"cell": {"a": 7.46, "b": 10.611, "c": 7.52}, "sites": [["Gd", "8g", 0.2331, 0.2674, 0.25], ["Y", "4a", 0, 0, 0], ["Ta", "4b", 0, 0.5, 0], ["O", "4c", 0, 0.1352, 0.25], ["O", "4c", 0, 0.4372, 0.25], ["O", "4c", 0, 0.8737, 0.25], ["O", "16h", 0.1957, 0.3767, 0.5315]], "relaxed_in": "r²SCAN", "starting_structure": "a guess, made by putting other elements into another crystal's structure, and relaxing or resizing it with learned potentials"}, "ground_state": {"method": "r²SCAN", "program": "dft", "energy_above_hull_meV_per_atom": 17, "band_gap_eV": 3.9, "band_gap_with_spin_orbit_eV": 3.78, "magnetic_order": "antiferromagnetic"}, "notes_on_the_results": {"notes": ["The gap with spin–orbit coupling is HSE06's, less the 0.12 eV that the coupling takes from the gap in r²SCAN on this structure."]}, "run_times": {"this_property": ["HSE06 single point with band energies (22 atoms, 3×3×3 k-mesh, bands at 5 k-points, spin-polarised): 44 s on 16 vCPUs (Intel Xeon)."]}}